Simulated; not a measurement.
{"formula": "Y4N2Te3", "space_group": "P2_1/c", "property": "orbital make-up of the electronic states", "method": {"name": "r²SCAN+rVV10, with Löwdin's projections of the states", "program": "our DFT code", "known_error": "In our tests on 61 crystals, our DFT code and VASP agreed within 0.05 eV on a centre and 1 point on a share nine times in ten, but another choice of orbitals often changes a share by 10 to 60% of itself, and typically moves a centre by 0.1 eV, or by 0.3 for an early metal's d and 0.7 for a metal's p."}, "notes": ["Our DFT code projects the states on free atoms' orbitals, made orthogonal by Löwdin's method, and our own script averages over energy, so counts and shares are approximate.", "A shell's centre is the mean energy of the middle 80% of its filled states, over all its element's atoms, and its marks are the means around their 10% and 90% points. Its count includes its share of the bonds, so a formally empty shell has one too.", "What a shell has below the lowest energy that is counted, as in the 2s bands of N, O and F, is left out, so its count can be short.", "Energies are from the valence-band top, and states are counted down to −12 eV, or −17 for Te 5s. A shell may have gaps between its marks, so its centre is a mean and needn't be a level. Weight in a distant band can pull a mark far out, and the centre too.", "The shares of the highest filled and the lowest empty state are means over any states that are degenerate with them. Those within 0.3 eV can differ, since a flatter band nearby can outweigh that state.", "The rest of the states lies in shells that aren't named, such as most elements' outer s, or in no orbital, as between the atoms. Most metals' empty p shells aren't projected on, so their neighbours' counts and shares take in part of that weight.", "The d shell of Y is wide enough to take in part of the neighbours' states, so its weight in the filled states can be too high.", "These states are calculated without spin–orbit coupling, which would split Te 5p.", "The remaining notes are on the crystal's structure and ground state.", "The gap in r²SCAN+rVV10 is typically 20 to 30% too narrow, by our tests."], "values": {"filled_shells": {"Y 4d": {"electrons_per_atom": 1.6, "centre_eV": -2.36, "lower_mark_eV": -6.1, "upper_mark_eV": -1.1}, "N 2p": {"electrons_per_atom": 4.1, "centre_eV": -2.14, "lower_mark_eV": -3.2, "upper_mark_eV": -1.1}, "Te 5s": {"electrons_per_atom": 1.7, "centre_eV": -10.39, "lower_mark_eV": -10.8, "upper_mark_eV": -9.7}, "Te 5p": {"electrons_per_atom": 4.7, "centre_eV": -1.94, "lower_mark_eV": -3.4, "upper_mark_eV": -0.6}}, "shares_within_0.3_eV_of_the_valence_band_top_percent": {"Te 5p": 74, "N 2p": 16, "Y 4d": 7, "the rest": 3}, "shares_within_0.3_eV_of_the_conduction_band_bottom_percent": {"Y 4d": 78, "Te 5p": 5, "N 2p": 3, "Te 5s": 1, "the rest": 13}, "shares_of_the_highest_filled_state_percent": {"Te 5p": 75, "N 2p": 19, "Y 4d": 4, "the rest": 2}, "shares_of_the_lowest_empty_state_percent": {"Y 4d": 83, "Te 5p": 4, "N 2p": 3, "Te 5s": 1, "the rest": 10}}, "structure": {"cell": {"a": 7.21, "b": 11.697, "c": 13.016, "beta": 122.13}, "sites": [["Y", "4e", 0.0608, 0.1586, 0.3876], ["Y", "4e", 0.1348, 0.105, 0.1653], ["Y", "4e", 0.2263, 0.6389, 0.8595], ["Y", "4e", 0.2952, 0.0834, 0.814], ["N", "4e", 0.0195, 0.0122, 0.2698], ["N", "4e", 0.0853, 0.2392, 0.7457], ["Te", "4e", 0.2218, 0.6519, 0.6018], ["Te", "4e", 0.3539, 0.5182, 0.103], ["Te", "4e", 0.4445, 0.1632, 0.0716]], "relaxed_in": "r²SCAN+rVV10", "starting_structure": "a guess, made by putting other elements into another crystal's structure, and relaxing or resizing it with learned potentials"}, "ground_state": {"method": "r²SCAN+rVV10", "program": "our DFT code", "energy_above_hull_meV_per_atom": 1, "magnetic_order": "none"}, "run_times": {"this_property": ["Our DFT code, r²SCAN+rVV10 single point with density of states (36 atoms, 36 k-points, 200-point k-mesh for the density of states): 3.7 min on 16 vCPUs (AMD EPYC)."]}}